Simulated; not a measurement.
{"subject": "a clean grain boundary", "material": "HfN (rock salt)", "boundary": "Σ17 (223)[1-10] symmetric tilt boundary", "method": "Plane-wave PAW DFT in our DFT code, at 0 K, without vibrations or spin–orbit coupling. The cell is a periodic bicrystal of 88 atoms, with two equivalent boundaries about 13 Å apart. r²SCAN relaxed its atoms (to 0.01 eV/Å, from a shaken start in place of the program's test for saddles) and its third vector, with the other two held at r²SCAN's bulk lattice. The boundary's energy is the bicrystal's excess over the perfect crystal, on the same k-points in the plane. The work of separation is the energy to part one boundary into two faces in the same repeat, so it has no plastic work and no larger reconstruction. The faces are as the cut leaves them, and may keep part of the boundary. r²SCAN relaxed the faces on a coarser mesh, and their energy is on the bicrystal's. The values in PBEsol and RPBE are single points on r²SCAN's structures, scaled evenly to each method's own bulk volume. The bicrystal's mesh has 84 k-points, a Gaussian smearing of 0.15 eV is extrapolated to none, and the smooth cutoff's middle is 510 eV in r²SCAN, 480 eV in PBEsol and 480 eV in RPBE. The search for lower electronic states was on for these energies.", "search": "Potentials only proposed the structures. 4,171 trials, many with annealing, varied the grains' slide and the boundary's number of atoms, in repeats of up to 2 coincidence cells, at the crystal's own composition. Most ran on the learned potential NEP89, and the learned potential PET-MAD ranked the best. The first two searches, which were independent, did not end on the same energy. r²SCAN relaxed 4 candidates, and this is the lowest that ended soundly, or the simplest within 0.003 J/m² plus 0.7% of it. The cut is the weakest that the potential found among 66 flat and wavy ones, with the two weakest compared in r²SCAN.", "lab_check": "Our energies of conducting compounds' boundaries have no lab check, as we found no usable measurement.", "our_tests": "These are of samples from all our crystals. Of 62 boundaries searched again, about three times as long and from other seeds, 4 fell by 3 to 5% in energy and no other by over 1%. In 30, grains 1.7 times as thick changed the energy by 1.3% on average (at most 6.5%), and the excess volume by 0.03 Å (10% of its mean). Relaxing 13 again, with no symmetry and the program's own tolerances and test for saddles, left 12 within 0.5%, while one grain of the other transformed. On six, VASP's r²SCAN was within 3% of our DFT code's in the work of separation, and in the energy within 4%, or 0.003 J/m² for a twin of 0.02.", "doubts": ["Its work of separation is an upper bound, as a larger repeat or a further search may find a weaker cut.", "Some of these results are doubtful; see the notes after them."], "geometry": {"relation": "The upper grain is the lower one turned by 180° about the boundary's normal.", "disorientation_deg": 61.9, "lower_grain's_directions": {"x": "[1-10]", "y": "[33-4]"}, "r²SCAN_lattice_constants_A": [4.525, 4.525, 4.525], "in_series": ["symmetric tilt about [1-10], at 86.6° (the tilt angle, which is 0° on (001))"]}, "boundary_energy_J_m2": {"r²SCAN": 1.538, "PBEsol": 1.978, "RPBE": 1.44}, "r²SCAN_plain_faces": {"about": "r²SCAN relaxed the perfect crystal's slab, 14 Å thick or more and in its smallest repeat, at the flat cut on this plane that the potential found weakest. Where the grains' planes differ, it's the mean of their two slabs. The work to those faces is the work of that cleaving less the boundary's energy.", "work_of_cleaving_the_perfect_crystal_J_m2": 4.93, "work_of_separation_to_those_faces_J_m2": 3.39}, "r²SCAN_form": {"about": "A bond joins unlike atoms within 2.83 Å, so any between like atoms go uncounted. An atom is disturbed if its nearest shells, of twelve or more atoms, lie, as a root mean square, over a tenth of the shortest bond from their places in either grain. A hole's radius is the distance from its middle to the nearest nucleus. Counts are for one boundary.", "excess_volume_A3_per_A2": 0.47, "repeat_in_coincidence_cells": 1, "repeat's_area_A2": 42.2, "the_boundary's_plane_is": "a glide plane", "disturbed_atoms_per_nm2": 56.8, "net_bonds_missing_per_nm2": 9.5, "bonds_cut_in_separation_per_nm2": 23.7, "shortest_distances_A": {"bicrystal": {"Hf–Hf": 2.95, "Hf–N": 2.05, "N–N": 2.65}, "bulk": {"Hf–Hf": 3.2, "Hf–N": 2.26, "N–N": 3.2}}, "roomiest_hole's_radius_A": {"bicrystal": 2.29, "bulk": 1.96}}, "r²SCAN_sites": {"about": "The 12 most disturbed of the boundary's unlike sites, and then the bulk's.", "columns": ["element", "height_over_the_boundary_A", "in_each_repeat", "bonds", "shortest_bond_A", "mean_bond_A", "voronoi_volume_A3", "bader_charge_e"], "rows": [["N", 0.2, 2, 5, 2.05, 2.25, 12.6, -1.74], ["N", 0.55, 2, 6, 2.18, 2.27, 11.7, -1.96], ["Hf", 1.62, 2, 6, 2.24, 2.29, 12.3, 1.83], ["Hf", 2.03, 2, 5, 2.28, 2.32, 14.8, 1.39], ["N", 1.88, 2, 5, 2.08, 2.18, 11.5, -1.82], ["Hf", 0.83, 2, 5, 2.05, 2.35, 15.2, 1.6], ["Hf", 0.66, 2, 6, 2.06, 2.19, 10.6, 2.15], ["Hf", 2.41, 2, 6, 2.17, 2.37, 13.8, 1.75], ["N", 2.81, 2, 6, 2.18, 2.27, 11.5, -1.95], ["N", 3.31, 2, 6, 2.19, 2.27, 11.5, -1.96], ["N", 3.76, 2, 6, 2.25, 2.3, 12.1, -1.98], ["N", 2.21, 2, 6, 2.22, 2.31, 12.2, -1.94], ["Hf", "bulk", null, 6, 2.26, 2.26, 11.6, 2.02], ["N", "bulk", null, 6, 2.26, 2.26, 11.6, -2.02]]}, "r²SCAN_other_forms": [{"repeat_in_coincidence_cells": 1, "boundary_energy_J_m2": 1.788, "excess_volume_A3_per_A2": 0.56}, {"repeat_in_coincidence_cells": 1, "boundary_energy_J_m2": 1.895, "excess_volume_A3_per_A2": 0.64}], "r²SCAN_structure": {"about": "The relaxed bicrystal, in Cartesian Å. One boundary lies at z = 12.55, and the other at about 0.", "cell": [[3.2, 0.0, 0.0], [0.0, 13.193, 0.0], [0.0, 0.0, 25.092]], "atoms": ["N 1.60 0.77 0.20", "N 0.00 11.24 0.55", "Hf 0.00 5.49 0.66", "Hf 1.60 2.72 0.83", "Hf 0.00 0.12 1.62", "N 1.60 6.50 1.88", "Hf 1.60 10.57 2.03", "N 0.00 3.90 2.21", "Hf 0.00 7.87 2.41", "N 1.60 1.24 2.81", "N 0.00 11.68 3.31", "Hf 1.60 5.04 3.36", "N 1.60 8.92 3.76", "Hf 0.00 2.35 3.80", "Hf 1.60 12.82 4.33", "N 0.00 6.26 4.36", "Hf 0.00 10.09 4.82", "N 1.60 3.49 4.91", "Hf 1.60 7.39 5.41", "N 0.00 0.73 5.46", "N 1.60 11.22 5.99", "Hf 0.00 4.63 6.04", "Hf 1.60 1.97 6.51", "N 0.00 8.57 6.55", "N 1.60 5.86 7.09", "Hf 0.00 12.40 7.13", "N 0.00 3.11 7.64", "Hf 1.60 9.70 7.73", "N 1.60 0.34 8.18", "Hf 0.00 6.97 8.22", "Hf 1.60 4.25 8.75", "N 0.00 10.87 8.79", "Hf 0.00 1.56 9.19", "N 1.60 8.11 9.24", "N 0.00 5.35 9.74", "Hf 1.60 11.92 10.13", "N 1.60 2.69 10.33", "Hf 0.00 9.22 10.51", "N 0.00 0.10 10.67", "Hf 1.60 6.48 10.92", "Hf 0.00 3.88 11.71", "Hf 1.60 1.10 11.89", "N 1.60 8.55 12.00", "N 0.00 5.83 12.35", "N 1.60 12.42 12.74", "N 0.00 1.95 13.10", "Hf 0.00 7.70 13.20", "Hf 1.60 10.48 13.38", "Hf 0.00 13.08 14.17", "N 1.60 6.70 14.42", "Hf 1.60 2.63 14.58", "N 0.00 9.29 14.76", "Hf 0.00 5.33 14.96", "N 1.60 11.95 15.36", "N 0.00 1.51 15.85", "Hf 1.60 8.15 15.90", "N 1.60 4.27 16.31", "Hf 0.00 10.85 16.35", "Hf 1.60 0.38 16.88", "N 0.00 6.93 16.91", "Hf 0.00 3.10 17.36", "N 1.60 9.70 17.45", "Hf 1.60 5.80 17.96", "N 0.00 12.46 18.00", "N 1.60 1.97 18.54", "Hf 0.00 8.56 18.59", "Hf 1.60 11.23 19.05", "N 0.00 4.62 19.10", "N 1.60 7.33 19.63", "Hf 0.00 0.80 19.68", "N 0.00 10.09 20.19", "Hf 1.60 3.49 20.28", "N 1.60 12.86 20.73", "Hf 0.00 6.22 20.76", "Hf 1.60 8.94 21.29", "N 0.00 2.32 21.33", "Hf 0.00 11.64 21.73", "N 1.60 5.08 21.78", "N 0.00 7.84 22.28", "Hf 1.60 1.27 22.68", "N 1.60 10.50 22.88", "Hf 0.00 3.97 23.06", "N 0.00 13.09 23.22", "Hf 1.60 6.71 23.47", "Hf 0.00 9.31 24.26", "Hf 1.60 12.09 24.43", "N 1.60 4.64 24.54", "N 0.00 7.37 24.89"]}, "notes_on_the_results": {"doubts": ["Few or none of the search's random starts led straight to this form, so a lower one may well exist.", "The grains are distorted even in their middles (an atom's neighbours lie up to 0.13 Å from their places), so the two boundaries interact. ", "Its other forms may differ from it only in their grains' thickness.", "In r²SCAN, PBEsol and RPBE the cleaved cell is spin-polarised."]}, "run_times": ["search for the boundary's low forms, on the learned potential NEP89 (in LAMMPS) and the learned potential PET-MAD, 4 runs: 933 to 1,262 s each on 16 vCPUs (AMD EPYC, Intel Xeon).", "r²SCAN relaxation of the bulk, in our DFT code (2 atoms): 20 s on 16 vCPUs (AMD EPYC).", "r²SCAN relaxation of one form of the boundary, with single points of it and of the perfect crystal, in our DFT code, 3 runs (88 atoms): 309 to 1,317 s each on 16 vCPUs (AMD EPYC, Intel Xeon).", "r²SCAN relaxation of one form of the boundary, with single points of it and of the perfect crystal, in our DFT code (196 atoms): 3,026 s on 32 vCPUs (Intel Xeon).", "r²SCAN single points of the bicrystal and the perfect crystal, in our DFT code, 3 runs (88 atoms): 46 to 68 s each on one H100.", "search for the weakest cut, on the learned potential PET-MAD (88 atoms): 81 s on 16 vCPUs (AMD EPYC).", "r²SCAN relaxation and single point of the cleaved cell, in our DFT code, 3 runs (52 to 88 atoms): 87 to 230 s each on one H100.", "PBEsol relaxation of the bulk, in our DFT code (2 atoms): 17 s on 16 vCPUs (AMD EPYC).", "PBEsol single points of the bicrystal and the perfect crystal, in our DFT code (88 atoms): 35 s on one H100.", "PBEsol single point of the cleaved cell, in our DFT code (88 atoms): 54 s on one H100.", "RPBE relaxation of the bulk, in our DFT code (2 atoms): 18 s on 16 vCPUs (AMD EPYC).", "RPBE single points of the bicrystal and the perfect crystal, in our DFT code (88 atoms): 27 s on one H100.", "RPBE single point of the cleaved cell, in our DFT code (88 atoms): 44 s on one H100.", "search for the perfect crystal's weakest flat cut, on the learned potential PET-MAD (52 atoms): 22 s on 8 vCPUs (Intel Xeon)."]}